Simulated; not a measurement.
{"series": "Local modes of Fe_Ga–Si_Ga(0) across hosts", "what_changes": "the host", "about": "These values are gathered from the members' own records, and the series may have further members that aren't given here. A pair of members is compared in the methods that have both. The methods disagree on it if two put it in opposite orders, each by more than any stated margin, and it's otherwise too close to tell if one is within that margin. Signs are counted likewise. A percentage is null where the mean size is within the margin. Agreement between methods doesn't show that they're right.", "quantities": [{"quantity": "the harmonic wavenumber of the highest local vibrational mode of the defect's light atoms and their neighbours, in cm⁻¹", "methods_and_checks": ["Plane-wave PAW DFT in VASP, by finite displacements, in cells of 64 to 224 sites. Each method relaxes the defect itself, on one fixed lattice. A mode counts as local only outside the host's phonon bands, so a defect with none may still vibrate faster than one whose mode lies in a gap between them. Another method's value is for the mode that is highest in r²SCAN, though it may not be that method's own highest. It's r²SCAN's value times their ratio, which may be from a smaller cell or fewer k-points. A small v is a vacancy. For modes of heavier atoms, r²SCAN passed a check against 45 measured lines in semiconductors, with none in an oxide. It found no mode for one. Its harmonic values of the rest were 2.0% off on average and 9% at worst, and its changes between defects in one host were 8% off, with the right sign in 269 of the 270 that were over 3%. HSE06 was about 2% off, and PBEsol and RPBE 3 to 4% too low."], "members": [{"member": "wurtzite GaN", "note": "In r²SCAN it lies 13% above the host's phonon bands. The light atom with the largest share is Si (25%), which is nearest to N at 1.74 Å and N at 1.79 Å.", "r²SCAN": 836.0, "HSE06": 843.0, "PBEsol": 807.0, "RPBE": 827.0}, {"member": "β-Ga₂O₃", "note": "In r²SCAN it lies 14% above the host's phonon bands. The light atom with the largest share is Si (39%), which is nearest to O at 1.63 Å and O at 1.65 Å.", "r²SCAN": 919.0, "PBEsol": 888.0, "RPBE": 899.0}], "agreement": {"margin": 10.0, "all methods": {"on_each_member's_sign": {"agree": 2, "disagree": 0}, "on_each_pair's_order": {"agree": 1, "disagree": 0}}, "PBEsol against r²SCAN": {"on_each_member's_sign": {"agree": 2, "disagree": 0}, "on_each_pair's_order": {"agree": 1, "disagree": 0}, "mean_difference": -30.0, "mean_absolute_difference_as_percent_of_the_mean_size": 3.4, "mean_absolute_difference_in_changes_between_members_as_percent_of_their_mean_size": 2.4}, "RPBE against r²SCAN": {"on_each_member's_sign": {"agree": 2, "disagree": 0}, "on_each_pair's_order": {"agree": 1, "disagree": 0}, "mean_difference": -14.5, "mean_absolute_difference_as_percent_of_the_mean_size": 1.7, "mean_absolute_difference_in_changes_between_members_as_percent_of_their_mean_size": 13.3}}}]}